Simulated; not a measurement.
{"subject": "Diffusion of N along the coincidence interface of Mo(110) with N-terminated WC-type TaN(0001)", "series": ["Solutes and the host's own atoms diffusing along the coincidence interface of Mo(110) with N-terminated WC-type TaN(0001), in which the moving element changes", "Diffusion of N along interfaces of Mo (bcc), in which the liner or cap changes"], "method": "Plane-wave PAW r²SCAN, at a cutoff of 510 eV, with no spin–orbit coupling, zero-point energy, tunnelling or entropy. The periodic cell has 187 sites and one defect, 7.7 Å from its images. Its size is fixed, as are the atoms at its second interface, 12.6 Å away through the Mo and 10.1 Å on the other side. The perfect crystal's cell has 128 sites, and meshes that are about as dense. A learned potential proposed the defect's forms and the hops between them, some of several atoms at once, from 4.5 Å into the Mo, where heights are negative, to 1.0 Å beyond the interface. The guest wasn't tried on the sites of the TaN or inside that, where it may lie lower. An optimiser of ours then relaxed on r²SCAN's forces the forms that might be lowest, and the forms and saddles of the lowest routes, aiming at 0.03 eV/Å, on 3 k-points and with a Gaussian smearing of 0.25 eV. Those runs had no spin. Hops in which atoms pass from site to site in a ring round the cell were left out. Each relaxed hop was traced from end to end, in steps that move no atom by more than about 1 Å, so a short one may have no points but its ends and its top. No frequencies were calculated. Each energy is a single point on 24 k-points, with a search for lower electronic states, extrapolated from a smearing of 0.15 eV. There the program solves a few k-points and interpolates to the rest, and the search's trials take a coarser mesh. The other methods are such single points on r²SCAN's deciding structures, on 24 k-points, scaled to their own volume of Mo: PBEsol (480 eV, lengths × 0.9932) and RPBE (480 eV, lengths × 1.008). Lengths, charges and moments are r²SCAN's. A route is a chain of hops that carries N on without end, at least partly along the named direction, and its migration barrier is its highest point over that defect's lowest form. Each activation energy counts from the lowest state in its own cell, so where the interface binds the mover it can have a higher one than the crystal and still carry more. An activation energy adds the cost of forming that defect from the lowest state of N in the same cell, with the host's atoms taken from or given to the perfect crystal. N was made to travel only as an interstitial.", "known_errors": "In random cases without a gap, a second search, twice as hard and on another potential, changed the easiest direction's value by 0.03 eV on average (2% of the mean value), and by over 0.1 eV in 4 of 32, and the other direction's by 0.02 eV on average (1% of the mean value), and by over 0.1 eV in 3 of 32. In tests, mostly of metals' grain boundaries, a new search in a cell of about twice the area changed the easiest direction's value by 0.15 eV on average (8% of the mean value), and by over 0.1 eV in 7 of 12, and the other direction's by 0.13 eV on average (6% of the mean value), and by over 0.1 eV in 3 of 11. One ordered boundary or interface at 0 K isn't a real one, which is more disordered and has many routes.", "lab_check": "This sort missed its lab check, of activation energies along wires' interfaces. Differences between liners or caps were off by 0.39 eV, or 128% of their measured size. Real liners and caps are often amorphous, and ours are crystals.", "clean_interface": {"method": "r²SCAN", "surface_cells_of_wire_and_partner": [15, 14], "angle_between_their_shortest_lattice_vectors_deg": 0.4, "wire_strain_percent": 0, "partner_principal_strains_percent": [1.4, -0.7], "wire_thickness_A": 12.6, "partner_thickness_A": 10.1, "wire_atoms_in_a_full_layer": 15, "wire_atoms_added_at_the_interface": -1, "wires_outer_layers": [{"atoms": 14, "spacing_from_the_partners_first_layer_A": 1.42}], "pairs_across_the_interface": {"Mo-N": {"shortest_A": 2.14, "within_2.7_A": {"pairs_per_nm2": 39.9, "mean_A": 2.22}}, "Mo-Ta": {"shortest_A": 2.81, "within_3.89_A": {"pairs_per_nm2": 13.3, "mean_A": 2.83}}}, "work_of_parting_one_layer_within_the_wire_J_m2": 5.94, "found_by": "learned potentials' searches over translations and the number of the wire's atoms, with the lowest forms relaxed in r²SCAN. The orientation and termination were chosen, and the interface was kept sharp."}, "in_the_perfect_crystal": [{"defect": "N on a site", "searched": {"PET-MAD": {"starts": 5, "forms": 1}, "r²SCAN": {"forms": 1}}, "forms": [{"form": "A", "N": {"neighbours_A": {"Mo": [2.03, 2.12, 2.12, 2.12, 2.12]}, "next_atom_beyond_those_A": 3.45, "Voronoi_volume_A3": 12.8, "from_the_nearest_Mo_site_A": 1.37, "Bader_charge_e": -1.41}, "over_the_lowest_form_eV": {"r²SCAN": 0.0}}], "lowest_form_over_the_lowest_state_of_N_here_eV": {"r²SCAN": 1.05, "PBEsol": 0.96, "RPBE": 0.87}}, {"defect": "N as an interstitial", "searched": {"PET-MAD": {"starts": 18, "forms": 1, "paths": 10}, "r²SCAN": {"forms": 1, "paths": 1}}, "forms": [{"form": "A", "N": {"neighbours_A": {"Mo": [1.93, 1.93, 2.19, 2.19, 2.19, 2.19]}, "next_atom_beyond_those_A": 3.54, "Voronoi_volume_A3": 9.2, "Bader_charge_e": -1.54}, "over_the_lowest_form_eV": {"r²SCAN": 0.0}}], "lowest_form_over_the_lowest_state_of_N_here_eV": {"r²SCAN": 0.0, "PBEsol": 0.0, "RPBE": 0.0}, "main_hops": [{"hop": 1, "between_forms": ["A", "A"], "atoms_that_move_A": [["N", 1.57]], "N_at_the_top": {"neighbours_A": {"Mo": [1.95, 1.95, 1.95, 1.95]}, "next_atom_beyond_those_A": 2.87, "Voronoi_volume_A3": 10.0, "Bader_charge_e": -1.44}, "top_over_its_two_ends_eV": {"r²SCAN": [0.79, 0.79]}, "top_over_the_lowest_form_eV": {"r²SCAN": 0.79}}], "lowest_route_in_any_direction": {"hops_in_a_repeat": 2, "repeat_A": 3.15, "highest_hop": 1, "migration_barrier_eV": {"r²SCAN": 0.79, "PBEsol": 0.79, "RPBE": 0.68}}}], "at_the_interface": [{"defect": "N on a site", "searched": {"PET-MAD": {"starts": 45, "forms": 30}, "r²SCAN": {"forms": 3}}, "forms": [{"form": "A", "N": {"height_A": -1.63, "neighbours_A": {"Mo": [2.07, 2.07, 2.1, 2.11, 2.14]}, "next_atom_beyond_those_A": 2.89, "Voronoi_volume_A3": 11.8, "from_the_nearest_Mo_site_A": 1.73, "Bader_charge_e": -1.42}, "over_the_lowest_form_eV": {"r²SCAN": 0.0}}, {"form": "B", "N": {"height_A": -1.62, "neighbours_A": {"Mo": [2.08, 2.09, 2.09, 2.1, 2.15]}, "next_atom_beyond_those_A": 2.89, "Voronoi_volume_A3": 11.8, "from_the_nearest_Mo_site_A": 1.64, "Bader_charge_e": -1.42}, "over_the_lowest_form_eV": {"r²SCAN": 0.04}}], "lowest_form_over_the_lowest_state_of_N_here_eV": {"r²SCAN": 1.41, "PBEsol": 1.57, "RPBE": 1.11}}, {"defect": "N as an interstitial", "searched": {"PET-MAD": {"starts": 224, "forms": 117, "paths": 881}, "r²SCAN": {"forms": 30, "paths": 30, "further_tops_looked_at": 12}}, "forms": [{"form": "A", "N": {"height_A": -1.69, "neighbours_A": {"Mo": [2.06, 2.06, 2.07, 2.1, 2.15, 2.18]}, "next_atom_beyond_those_A": 2.89, "Voronoi_volume_A3": 9.4, "Bader_charge_e": -1.54}, "over_the_lowest_form_eV": {"r²SCAN": 0.0}}, {"form": "B", "N": {"height_A": -1.68, "neighbours_A": {"Mo": [2.06, 2.08, 2.08, 2.08, 2.14, 2.19]}, "next_atom_beyond_those_A": 2.89, "Voronoi_volume_A3": 9.4, "Bader_charge_e": -1.54}, "over_the_lowest_form_eV": {"r²SCAN": 0.0}}, {"form": "C", "N": {"height_A": -1.69, "neighbours_A": {"Mo": [2.05, 2.05, 2.09, 2.12, 2.15, 2.16]}, "next_atom_beyond_those_A": 2.9, "Voronoi_volume_A3": 9.3, "Bader_charge_e": -1.54}, "over_the_lowest_form_eV": {"r²SCAN": 0.08}}, {"form": "D", "N": {"height_A": -1.7, "neighbours_A": {"Mo": [2.02, 2.03, 2.11, 2.15, 2.16, 2.16]}, "next_atom_beyond_those_A": 2.91, "Voronoi_volume_A3": 9.3, "Bader_charge_e": -1.54}, "over_the_lowest_form_eV": {"r²SCAN": 0.49}}, {"form": "E", "N": {"height_A": -1.79, "neighbours_A": {"Mo": [1.99, 2.02, 2.03, 2.09, 2.1, 2.41], "N": [2.59]}, "next_atom_beyond_those_A": 3.36, "Voronoi_volume_A3": 9.2, "Bader_charge_e": -1.5}, "over_the_lowest_form_eV": {"r²SCAN": 0.69}}, {"form": "F", "N": {"height_A": -1.79, "neighbours_A": {"Mo": [1.98, 1.99, 2.04, 2.12, 2.18, 2.31]}, "next_atom_beyond_those_A": 2.61, "Voronoi_volume_A3": 9.2, "Bader_charge_e": -1.51}, "over_the_lowest_form_eV": {"r²SCAN": 1.13}}, {"form": "G", "N": {"height_A": -1.7, "neighbours_A": {"Mo": [1.98, 2.0, 2.13, 2.16, 2.17, 2.22]}, "next_atom_beyond_those_A": 2.87, "Voronoi_volume_A3": 9.4, "Bader_charge_e": -1.53}, "over_the_lowest_form_eV": {"r²SCAN": 1.19}}, {"form": "H", "N": {"height_A": -1.2, "neighbours_A": {"Mo": [1.94, 1.94, 1.97, 1.98]}, "next_atom_beyond_those_A": 2.53, "Voronoi_volume_A3": 10.2, "Bader_charge_e": -1.36}, "over_the_lowest_form_eV": {"r²SCAN": 1.48}}, {"form": "I", "N": {"height_A": -1.76, "neighbours_A": {"Mo": [1.92, 1.94, 2.09, 2.14, 2.28, 2.32]}, "next_atom_beyond_those_A": 2.6, "Voronoi_volume_A3": 9.3, "Bader_charge_e": -1.5}, "over_the_lowest_form_eV": {"r²SCAN": 1.61}}, {"form": "J", "N": {"height_A": -1.7, "neighbours_A": {"Mo": [1.89, 1.9, 2.09, 2.11]}, "next_atom_beyond_those_A": 2.42, "Voronoi_volume_A3": 9.6, "Bader_charge_e": -1.46}, "over_the_lowest_form_eV": {"r²SCAN": 1.98}}], "lowest_form_over_the_lowest_state_of_N_here_eV": {"r²SCAN": 0.0, "PBEsol": 0.0, "RPBE": 0.0}, "main_hops": [{"hop": 1, "between_forms": ["F", "G"], "atoms_that_move_A": [["N", 1.62]], "N_at_the_top": {"height_A": -1.82, "neighbours_A": {"Mo": [1.97, 1.98, 1.99, 2.0]}, "next_atom_beyond_those_A": 2.69, "Voronoi_volume_A3": 10.0, "Bader_charge_e": -1.43}, "top_over_its_two_ends_eV": {"r²SCAN": [1.12, 1.06]}, "top_over_the_lowest_form_eV": {"r²SCAN": 2.25}}, {"hop": 2, "between_forms": ["H", "E"], "atoms_that_move_A": [["N", 1.81]], "N_at_the_top": {"height_A": -1.69, "neighbours_A": {"Mo": [1.94, 1.96, 1.96, 2.17]}, "next_atom_beyond_those_A": 2.59, "Voronoi_volume_A3": 10.3, "Bader_charge_e": -1.41}, "top_over_its_two_ends_eV": {"r²SCAN": [0.87, 1.66]}, "top_over_the_lowest_form_eV": {"r²SCAN": 2.34}}, {"hop": 3, "between_forms": ["D", "J"], "atoms_that_move_A": [["N", 1.49]], "N_at_the_top": {"height_A": -1.84, "neighbours_A": {"Mo": [1.89, 1.91, 2.02, 2.08]}, "next_atom_beyond_those_A": 2.74, "Voronoi_volume_A3": 10.1, "Bader_charge_e": -1.43}, "top_over_its_two_ends_eV": {"r²SCAN": [1.89, 0.4]}, "top_over_the_lowest_form_eV": {"r²SCAN": 2.38}}, {"hop": 4, "between_forms": ["G", "I"], "atoms_that_move_A": [["N", 1.48]], "N_at_the_top": {"height_A": -1.79, "neighbours_A": {"Mo": [1.91, 1.96, 2.0, 2.05]}, "next_atom_beyond_those_A": 2.73, "Voronoi_volume_A3": 10.1, "Bader_charge_e": -1.44}, "top_over_its_two_ends_eV": {"r²SCAN": [1.23, 0.82]}, "top_over_the_lowest_form_eV": {"r²SCAN": 2.43}}], "lowest_route_along_[-111]": {"hops_in_a_repeat": 12, "repeat_A": {"[-111]": 13.64, "[1-12]": 7.72}, "highest_hop": 4, "migration_barrier_eV": {"r²SCAN": 2.43, "PBEsol": 2.35, "RPBE": 2.17}}, "lowest_route_along_[1-12]": {"hops_in_a_repeat": 12, "repeat_A": {"[-111]": 13.64, "[1-12]": 7.72}, "highest_hop": 4, "migration_barrier_eV": {"r²SCAN": 2.43, "PBEsol": 2.35, "RPBE": 2.17}}}], "result": {"in the perfect crystal": {"carried_in_r²SCAN_by": "N as an interstitial", "activation_energy_eV": {"r²SCAN": 0.79, "PBEsol": 0.79, "RPBE": 0.68}}, "along [-111]": {"carried_in_r²SCAN_by": "N as an interstitial", "activation_energy_eV": {"r²SCAN": 2.43, "PBEsol": 2.35, "RPBE": 2.17}}, "along [1-12]": {"carried_in_r²SCAN_by": "N as an interstitial", "activation_energy_eV": {"r²SCAN": 2.43, "PBEsol": 2.35, "RPBE": 2.17}}, "segregation_energy_eV_negative_if_bound": {"r²SCAN": -2.16, "PBEsol": -2.03, "RPBE": -1.93}, "easiest_top_over_the_lowest_state_in_the_perfect_crystal_eV": {"r²SCAN": 0.27, "PBEsol": 0.32, "RPBE": 0.25}, "easiest_direction_less_the_perfect_crystal_eV": {"r²SCAN": 1.64, "PBEsol": 1.56, "RPBE": 1.49}, "agreement": "The methods agree on the sign. In r²SCAN, PBEsol and RPBE the activation energy is higher along the interface. They span 0.15 eV, or 9% of the largest.", "with_the_segregation_energy_counted": {"about": "That difference plus the segregation energy is the change in the activation energy of the flux of N, while it's dilute and in equilibrium with the perfect crystal. A strongly bound one soon fills its sites, and then gains less.", "easiest_direction_less_the_perfect_crystal_eV": {"r²SCAN": -0.52, "PBEsol": -0.47, "RPBE": -0.44}, "agreement": "The methods agree on the sign. In r²SCAN, PBEsol and RPBE that flux has a lower activation energy along the interface. They span 0.08 eV, or 15% of the largest."}, "log10_rates": {"about": "The common logarithm of (kT/h) exp(−E/kT), per second, with that activation energy as E. The prefactor is assumed, and entropies and correlation are left out, so it may be off by a few powers of ten.", "at_100_C": {"easiest direction": {"r²SCAN": -19.9, "PBEsol": -18.8, "RPBE": -16.4, "spread": 3.5}, "perfect crystal": {"r²SCAN": 2.2, "PBEsol": 2.2, "RPBE": 3.7, "spread": 1.5}}, "at_400_C": {"easiest direction": {"r²SCAN": -5.0, "PBEsol": -4.4, "RPBE": -3.1, "spread": 1.9}, "perfect crystal": {"r²SCAN": 7.2, "PBEsol": 7.2, "RPBE": 8.1, "spread": 0.9}}}}, "structures": {"of": "N as an interstitial, at the interface, relaxed in r²SCAN", "cell_A": [[0.0, 7.7175, 0.0], [-13.6428, 0.0, 0.0], [0.6107, 1.8029, 22.695]], "interface_at_z_A": 11.35, "symbols": "Mo Mo Mo Mo Mo Mo Mo Mo Mo Mo Mo Mo Mo Mo Mo Ta Ta Ta Ta Ta Ta Ta Ta Ta Ta Ta Ta Ta Ta N N N N N N N N N N N N N N Mo Mo Mo Mo Mo Mo Mo Mo Mo Mo Mo Mo Mo Mo Mo Mo Mo Mo Mo Mo Mo Mo Mo Mo Mo Mo Mo Mo Mo Mo Mo Mo Mo Mo Mo Mo Mo Mo Mo Mo Mo Mo Mo Mo Mo Mo Mo Mo Mo Mo Mo Mo Mo Mo Mo Mo Mo Mo Mo Mo N N N N N N N N N N N N N N Ta Ta Ta Ta Ta Ta Ta Ta Ta Ta Ta Ta Ta Ta N N N N N N N N N N N N N N Ta Ta Ta Ta Ta Ta Ta Ta Ta Ta Ta Ta Ta Ta N N N N N N N N N N N N N N Mo Mo Mo Mo Mo Mo Mo Mo Mo Mo Mo Mo Mo Mo N", "lowest_form_A": [[2.84, -5.92, 22.24], [1.86, -3.54, 22.28], [1.14, -0.99, 22.14], [5.51, -5.69, 22.22], [4.52, -3.18, 22.16], [3.78, -0.6, 22.22], [8.24, -5.53, 22.07], [7.29, -3.04, 22.18], [6.44, -0.48, 22.2], [11.09, -5.78, 22.06], [10.14, -3.08, 22.05], [9.21, -0.42, 22.05], [13.85, 1.66, 22.1], [12.91, -3.39, 22.07], [12.03, -0.74, 22.06], [10.18, -2.98, 19.2], [7.3, -2.43, 19.22], [4.36, -1.84, 19.28], [1.38, -1.24, 19.28], [12.1, -0.73, 19.21], [9.22, -0.23, 19.19], [6.33, 0.34, 19.23], [3.37, 0.92, 19.3], [14.04, 1.52, 19.24], [11.14, -5.72, 19.2], [8.26, -5.19, 19.2], [5.35, -4.61, 19.26], [2.38, -4.01, 19.32], [13.06, -3.46, 19.22], [10.5, -1.34, 20.61], [7.66, -0.77, 20.51], [4.77, -0.21, 20.51], [1.61, 0.48, 20.64], [12.4, 0.93, 20.63], [9.55, 1.38, 20.6], [6.69, -5.72, 20.5], [3.77, -5.15, 20.58], [0.64, -4.49, 20.63], [11.44, -4.07, 20.61], [8.6, -3.58, 20.58], [5.73, -2.95, 20.52], [2.65, -2.31, 20.7], [13.34, -1.78, 20.62], [1.22, -1.25, 1.73], [0.31, -6.4, 1.75], [13.07, -3.81, 1.67], [3.96, -1.14, 1.74], [3.05, -6.32, 1.76], [2.14, -3.79, 1.74], [6.72, -1.08, 1.63], [5.78, -6.23, 1.62], [4.85, -3.69, 1.66], [9.44, -1.1, 1.6], [8.54, -6.23, 1.61], [7.62, -3.66, 1.61], [12.17, -1.21, 1.64], [11.25, -6.31, 1.62], [10.36, -3.7, 1.61], [0.31, -2.44, 3.93], [13.03, 0.15, 3.91], [12.13, -4.98, 3.9], [3.06, -2.45, 3.94], [2.14, 0.12, 3.96], [1.22, -5.02, 3.95], [5.79, -2.42, 3.9], [4.89, 0.14, 3.92], [3.98, -5.02, 3.94], [8.51, -2.39, 3.86], [7.6, 0.19, 3.87], [6.69, -4.97, 3.88], [11.22, -2.4, 3.88], [10.32, 0.17, 3.86], [9.41, -4.96, 3.86], [13.03, -3.68, 6.14], [12.12, -1.11, 6.12], [11.23, -6.26, 6.09], [2.12, -3.72, 6.14], [1.19, -1.12, 6.13], [0.29, -6.26, 6.15], [4.87, -3.75, 6.14], [3.96, -1.17, 6.15], [3.04, -6.31, 6.14], [7.58, -3.72, 6.09], [6.68, -1.17, 6.12], [5.78, -6.31, 6.14], [10.32, -3.69, 6.09], [9.41, -1.13, 6.08], [8.5, -6.29, 6.07], [12.14, -4.88, 8.39], [11.22, -2.29, 8.36], [10.34, 0.26, 8.32], [1.21, -4.98, 8.38], [0.3, -2.36, 8.4], [13.06, 0.24, 8.4], [3.93, -5.08, 8.4], [2.93, -2.4, 8.33], [2.14, 0.14, 8.39], [6.73, -5.16, 8.37], [5.75, -2.62, 8.42], [4.86, 0.04, 8.35], [9.45, -4.94, 8.27], [8.51, -2.44, 8.3], [7.59, 0.04, 8.35], [10.55, -1.39, 12.03], [7.58, -0.73, 12.06], [4.67, -0.1, 12.09], [1.76, 0.39, 12.06], [12.5, 0.85, 12.05], [9.56, -6.33, 12.02], [6.64, -5.69, 12.1], [3.69, -5.11, 12.09], [0.79, -4.61, 12.06], [11.52, -4.13, 12.04], [8.56, -3.53, 12.04], [5.66, -2.9, 12.07], [2.71, -2.33, 12.07], [13.46, -1.88, 12.06], [10.2, -3.0, 13.45], [7.27, -2.4, 13.46], [4.34, -1.82, 13.46], [1.43, -1.28, 13.47], [12.15, -0.78, 13.45], [9.22, -0.23, 13.45], [6.3, 0.37, 13.48], [3.37, 0.94, 13.49], [0.46, -6.26, 13.47], [11.18, -5.75, 13.45], [8.25, -5.18, 13.46], [5.32, -4.58, 13.47], [2.4, -4.03, 13.47], [13.12, -3.52, 13.46], [10.52, -1.32, 14.89], [7.6, -0.75, 14.9], [4.66, -0.18, 14.93], [1.75, 0.37, 14.93], [12.48, 0.89, 14.9], [9.55, -6.28, 14.89], [6.62, -5.7, 14.91], [3.69, -5.13, 14.93], [0.78, -4.6, 14.92], [11.5, -4.08, 14.89], [8.57, -3.52, 14.9], [5.64, -2.94, 14.92], [2.72, -2.38, 14.93], [13.45, -1.86, 14.91], [10.19, -2.97, 16.33], [7.26, -2.41, 16.34], [4.34, -1.84, 16.38], [1.42, -1.28, 16.37], [12.14, -0.75, 16.34], [9.22, -0.21, 16.32], [6.29, 0.35, 16.35], [3.36, 0.92, 16.39], [0.45, -6.25, 16.36], [11.17, -5.72, 16.33], [8.24, -5.17, 16.33], [5.31, -4.6, 16.37], [2.39, -4.04, 16.39], [13.12, -3.5, 16.35], [10.52, -1.32, 17.75], [7.6, -0.76, 17.76], [4.66, -0.19, 17.8], [1.73, 0.38, 17.82], [12.46, 0.91, 17.77], [9.55, -6.28, 17.75], [6.62, -5.72, 17.77], [3.69, -5.14, 17.83], [0.76, -4.58, 17.81], [11.48, -4.06, 17.76], [8.57, -3.52, 17.76], [5.64, -2.95, 17.79], [2.71, -2.38, 17.84], [13.43, -1.83, 17.79], [1.42, -1.23, 10.63], [12.19, -0.9, 10.61], [9.29, -0.34, 10.64], [6.34, 0.42, 10.66], [3.39, -6.69, 10.66], [0.48, -6.28, 10.64], [11.23, -5.91, 10.61], [8.36, -5.2, 10.64], [5.49, -4.61, 10.64], [2.31, -4.0, 10.62], [13.15, -3.6, 10.62], [10.23, -3.16, 10.63], [7.34, -2.35, 10.65], [4.37, -1.57, 10.61], [4.14, -3.4, 9.66]], "top_of_the_easiest_route_A": [[2.84, -5.92, 22.24], [1.86, -3.54, 22.28], [1.14, -0.99, 22.14], [5.51, -5.69, 22.22], [4.52, -3.18, 22.16], [3.78, -0.6, 22.22], [8.24, -5.53, 22.07], [7.29, -3.04, 22.18], [6.44, -0.48, 22.2], [11.09, -5.78, 22.06], [10.14, -3.08, 22.05], [9.21, -0.42, 22.05], [13.85, 1.66, 22.1], [12.91, -3.39, 22.07], [12.03, -0.74, 22.06], [10.18, -2.98, 19.2], [7.3, -2.43, 19.22], [4.36, -1.84, 19.28], [1.38, -1.24, 19.28], [12.1, -0.73, 19.21], [9.22, -0.23, 19.19], [6.33, 0.34, 19.23], [3.37, 0.92, 19.3], [14.04, 1.52, 19.24], [11.14, -5.72, 19.2], [8.26, -5.19, 19.2], [5.35, -4.61, 19.26], [2.38, -4.01, 19.32], [13.06, -3.46, 19.22], [10.5, -1.34, 20.61], [7.66, -0.77, 20.51], [4.77, -0.21, 20.51], [1.61, 0.48, 20.64], [12.4, 0.93, 20.63], [9.55, 1.38, 20.6], [6.69, -5.72, 20.5], [3.77, -5.15, 20.58], [0.64, -4.49, 20.63], [11.44, -4.07, 20.61], [8.6, -3.58, 20.58], [5.73, -2.95, 20.52], [2.65, -2.31, 20.7], [13.34, -1.78, 20.62], [1.22, -1.25, 1.73], [0.32, -6.4, 1.75], [13.08, -3.81, 1.67], [3.96, -1.14, 1.73], [3.05, -6.33, 1.76], [2.15, -3.79, 1.74], [6.72, -1.08, 1.62], [5.79, -6.24, 1.62], [4.86, -3.69, 1.65], [9.46, -1.11, 1.59], [8.55, -6.23, 1.6], [7.63, -3.66, 1.6], [12.18, -1.21, 1.63], [11.27, -6.32, 1.62], [10.37, -3.71, 1.6], [0.32, -2.44, 3.92], [13.06, 0.13, 3.92], [12.14, -4.99, 3.89], [3.07, -2.46, 3.93], [2.16, 0.11, 3.96], [1.23, -5.03, 3.95], [5.8, -2.42, 3.88], [4.9, 0.13, 3.91], [3.99, -5.03, 3.92], [8.52, -2.38, 3.84], [7.61, 0.19, 3.85], [6.71, -4.97, 3.86], [11.24, -2.41, 3.87], [10.33, 0.17, 3.85], [9.42, -4.96, 3.84], [13.05, -3.68, 6.12], [12.13, -1.1, 6.11], [11.23, -6.26, 6.07], [2.15, -3.74, 6.14], [1.24, -1.17, 6.17], [0.32, -6.29, 6.14], [4.89, -3.75, 6.12], [3.98, -1.18, 6.13], [3.08, -6.34, 6.12], [7.6, -3.72, 6.05], [6.71, -1.16, 6.08], [5.81, -6.32, 6.1], [10.3, -3.67, 6.05], [9.41, -1.12, 6.07], [8.52, -6.28, 6.06], [12.01, -4.79, 8.26], [11.21, -2.25, 8.35], [10.34, 0.31, 8.33], [1.38, -5.14, 8.32], [0.33, -2.38, 8.39], [13.1, 0.18, 8.38], [4.03, -5.13, 8.34], [3.08, -2.56, 8.38], [2.21, 0.03, 8.4], [6.69, -5.09, 8.35], [5.78, -2.54, 8.32], [4.88, 0.01, 8.32], [9.38, -4.9, 8.27], [8.51, -2.39, 8.28], [7.59, 0.1, 8.34], [10.52, -1.37, 12.04], [7.56, -0.72, 12.05], [4.66, -0.12, 12.07], [1.8, 0.35, 12.1], [12.5, 0.85, 12.05], [9.56, -6.32, 12.0], [6.58, -5.65, 12.07], [3.7, -5.09, 12.07], [0.8, -4.6, 12.1], [11.47, -4.11, 12.09], [8.54, -3.52, 12.03], [5.62, -2.88, 12.07], [2.74, -2.36, 12.08], [13.47, -1.86, 12.1], [10.17, -2.98, 13.46], [7.25, -2.39, 13.46], [4.34, -1.82, 13.48], [1.43, -1.29, 13.49], [12.14, -0.77, 13.47], [9.21, -0.22, 13.45], [6.28, 0.38, 13.47], [3.37, 0.94, 13.49], [0.46, -6.25, 13.48], [11.16, -5.74, 13.46], [8.23, -5.16, 13.45], [5.31, -4.57, 13.48], [2.39, -4.03, 13.48], [13.12, -3.52, 13.49], [10.51, -1.31, 14.89], [7.58, -0.75, 14.9], [4.66, -0.18, 14.93], [1.75, 0.37, 14.94], [12.47, 0.9, 14.9], [9.54, -6.27, 14.89], [6.61, -5.7, 14.91], [3.69, -5.13, 14.94], [0.78, -4.6, 14.93], [11.48, -4.07, 14.9], [8.56, -3.51, 14.9], [5.63, -2.93, 14.92], [2.72, -2.38, 14.94], [13.44, -1.85, 14.92], [10.18, -2.96, 16.33], [7.26, -2.4, 16.34], [4.34, -1.84, 16.38], [1.42, -1.28, 16.38], [12.14, -0.75, 16.34], [9.21, -0.21, 16.32], [6.29, 0.36, 16.35], [3.36, 0.92, 16.39], [0.44, -6.25, 16.36], [11.16, -5.72, 16.33], [8.24, -5.17, 16.33], [5.31, -4.6, 16.37], [2.39, -4.04, 16.39], [13.11, -3.5, 16.36], [10.51, -1.31, 17.75], [7.6, -0.76, 17.76], [4.66, -0.19, 17.8], [1.73, 0.38, 17.82], [12.45, 0.92, 17.77], [9.54, -6.28, 17.75], [6.62, -5.71, 17.77], [3.68, -5.14, 17.83], [0.76, -4.57, 17.81], [11.48, -4.06, 17.76], [8.57, -3.52, 17.76], [5.64, -2.95, 17.79], [2.7, -2.38, 17.84], [13.43, -1.83, 17.79], [1.46, -1.3, 10.65], [12.22, -0.85, 10.63], [9.3, -0.32, 10.62], [6.31, 0.46, 10.65], [3.4, -6.71, 10.65], [0.55, -6.41, 10.66], [11.2, -5.9, 10.63], [8.28, -5.2, 10.64], [5.32, -4.48, 10.66], [2.46, -4.0, 10.63], [12.94, -3.43, 10.73], [10.21, -3.12, 10.63], [7.29, -2.35, 10.64], [4.35, -1.73, 10.64], [13.49, -4.84, 9.56]]}, "run_times": ["search for forms and paths on the learned potential PET-MAD, 16 runs (128 to 188 atoms): 2 to 2,790 s each on 8 vCPUs (AMD EPYC, Intel Xeon).", "search for forms and paths on the learned potential PET-MAD (188 atoms): 4,722 s on 16 vCPUs (Intel Xeon).", "force constants on the learned potential PET-MAD, from which DFT's optimiser starts, 17 runs (187 to 188 atoms): 52 to 504 s each on 8 vCPUs (AMD EPYC, Intel Xeon).", "r²SCAN relaxations of forms, paths and saddles in the DFT code, 20 runs (187 to 188 atoms): 17 to 225 s each on one H100.", "r²SCAN single point, with a search for lower electronic states, in the DFT code, 19 runs (128 to 188 atoms): 36 to 69 s each on one H100.", "PBEsol stresses of the perfect crystal, for its lattice, in the DFT code (1 atoms): 5 s on 16 vCPUs (AMD EPYC).", "PBEsol single point, with a search for lower electronic states, in the DFT code, 9 runs (128 to 188 atoms): 26 to 46 s each on one H100.", "RPBE stresses of the perfect crystal, for its lattice, in the DFT code (1 atoms): 4 s on 16 vCPUs (AMD EPYC).", "RPBE single point, with a search for lower electronic states, in the DFT code, 9 runs (128 to 188 atoms): 18 to 44 s each on one H100.", "r²SCAN single point, with a search for lower electronic states, in the DFT code (187 atoms): 56 s on one H200.", "PBEsol single point, with a search for lower electronic states, in the DFT code (187 atoms): 27 s on one H200.", "RPBE single point, with a search for lower electronic states, in the DFT code (187 atoms): 27 s on one H200.", "r²SCAN relaxations of forms, paths and saddles in the DFT code, 3 runs (128 to 129 atoms): 866 to 1,011 s each on 8 vCPUs (Intel Xeon).", "r²SCAN single point, with a search for lower electronic states, in the DFT code (128 atoms): 387 s on 16 vCPUs (AMD EPYC).", "PBEsol single point, with a search for lower electronic states, in the DFT code (128 atoms): 217 s on 16 vCPUs (AMD EPYC).", "RPBE single point, with a search for lower electronic states, in the DFT code (128 atoms): 160 s on 16 vCPUs (AMD EPYC)."]}